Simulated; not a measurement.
{"formula": "K4RaU3O12", "space_group": "R-3m", "property": "orbital make-up of the electronic states", "method": {"name": "r²SCAN, with Löwdin's projections of the states", "program": "our DFT code", "known_error": "In our tests on 61 crystals, our DFT code and VASP agreed within 0.05 eV on a centre and 1 point on a share nine times in ten, but another choice of orbitals often changes a share by 10 to 60% of itself, and typically moves a centre by 0.1 eV, or by 0.3 for an early metal's d and 0.7 for a metal's p."}, "notes": ["Our DFT code projects the states on free atoms' orbitals, made orthogonal by Löwdin's method, and our own script averages over energy, so counts and shares are approximate.", "A shell's centre is the mean energy of the middle 80% of its filled states, over all its element's atoms, and its marks are the means around their 10% and 90% points. Its count includes its share of the bonds, so a formally empty shell has one too.", "What a shell has below the lowest energy that is counted, as in the 2s bands of N, O and F, is left out, so its count can be short.", "Energies are from the valence-band top, and states are counted down to −12 eV, or −17 for K 3p. A shell may have gaps between its marks, so its centre is a mean and needn't be a level. Weight in a distant band can pull a mark far out, and the centre too.", "In reality the 5f states of U are much changed by spin–orbit coupling and by correlation, which are left out, so their figures are only a rough guide.", "The shares of the highest filled and the lowest empty state are means over any states that are degenerate with them. Those within 0.3 eV can differ, since a flatter band nearby can outweigh that state.", "The rest of the states lies in shells that aren't named, such as most elements' outer s, or in no orbital, as between the atoms. Most metals' empty p shells aren't projected on, so their neighbours' counts and shares take in part of that weight.", "The empty d shell of Ra is projected on for the shares, and not for the counts.", "The d shells of Ra and U are wide enough to take in part of the neighbours' states, so their weight in the filled states can be too high.", "The remaining notes are on the crystal's structure and ground state.", "Nearly all the compounds of Ra from which the hull is built are copies of like elements' compounds, so a missing competing phase is likelier than usual.", "Where empty 5f levels set the gap, that in r²SCAN can be far narrower than a hybrid functional's, and we haven't tested it against measurement.", "With spin–orbit coupling a gap in r²SCAN is usually too narrow, so it needn't be nearer the real one than the gap without."], "values": {"filled_shells": {"K 3p": {"electrons_per_atom": 6.0, "centre_eV": -12.14, "lower_mark_eV": -12.4, "upper_mark_eV": -11.0}, "U 6d": {"electrons_per_atom": 1.8, "centre_eV": -3.1, "lower_mark_eV": -3.7, "upper_mark_eV": -1.9}, "U 5f": {"electrons_per_atom": 2.5, "centre_eV": -1.8, "lower_mark_eV": -2.7, "upper_mark_eV": -0.4}, "O 2p": {"electrons_per_atom": 4.6, "centre_eV": -2.03, "lower_mark_eV": -3.4, "upper_mark_eV": -0.5}}, "shares_within_0.3_eV_of_the_valence_band_top_percent": {"O 2p": 78, "U 5f": 13, "the rest": 8}, "shares_within_0.3_eV_of_the_conduction_band_bottom_percent": {"U 5f": 99}, "shares_of_the_highest_filled_state_percent": {"O 2p": 77, "U 5f": 12, "the rest": 11}, "shares_of_the_lowest_empty_state_percent": {"U 5f": 99, "the rest": 1}}, "structure": {"cell": {"a": 12.35, "c": 7.775}, "sites": [["K", "3a", 0, 0, 0], ["K", "9d", 0.5, 0, 0.5], ["Ra", "3b", 0, 0, 0.5], ["U", "9e", 0.5, 0, 0], ["O", "18g", 0.249, 0, 0.5], ["O", "18h", 0.0916, 0.9084, 0.2041]], "relaxed_in": "r²SCAN", "starting_structure": "a guess, made by putting other elements into another crystal's structure, with its cell estimated from like compounds, by learned potentials and a fit to DFT's volumes"}, "ground_state": {"method": "r²SCAN", "program": "our DFT code", "energy_above_hull_meV_per_atom": 4, "magnetic_order": "none"}, "notes_on_the_results": {"notes": ["The highest energy at which K 3p holds most of the states is −10.72 eV, and the next band begins 1.25 eV above that."]}, "run_times": {"this_property": ["Our DFT code, r²SCAN single point with density of states, 2 runs (20 atoms, 4×4×4 k-mesh, 9×9×9 k-mesh for the density of states): 32 to 42 s each on 16 vCPUs (Intel Xeon).", "Of these, the runs added for the analysis of the shells (methods run: r²SCAN) used 8.5 vCPU-minutes.", "Of these, the runs added for the analysis of the band edges (methods run: r²SCAN) used 11 vCPU-minutes.", "A calculation may also rest on runs that weren't added for it."]}}